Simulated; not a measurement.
{"formula": "Sc3Ag2Zn3", "space_group": "P-62m", "property": "plasma frequency and Fermi velocity", "method": {"name": "r²SCAN", "program": "The DFT code and BoltzTraP2 26.3.1", "known_error": "In our tests on 28 metals, its plasma frequencies missed the measured ones by 13% in the median and were mostly too high, most of all in the magnets Fe and FeSn, at 1.7 and 2.6 times the measured."}, "notes": ["BoltzTraP2 interpolated the bands from 312 irreducible k-points. The sums over the Fermi surface are at 300 K, without spin–orbit coupling. The plasma frequency is Drude's, unscreened. All electrons are taken to have one mean free path λ, which isn't calculated. Correlations that make electrons heavier are left out."], "structure": {"cell": {"a": 6.91, "c": 3.664}, "sites": [["Sc", "3f", 0.3887, 0, 0], ["Ag", "2d", "1/3", "2/3", 0.5], ["Zn", "3g", 0.775, 0, 0.5]], "relaxed_in": "r²SCAN", "starting_structure": "a guess, made by putting other elements into a known structure and scaling its cell"}, "values": {"plasma_frequency_eV": 4.1, "rms_fermi_velocity_1e5_m_per_s": 4.14, "resistivity_times_mean_free_path_1e-16_ohm_m2": 13.1, "lowest_plasma_frequency_eV": 2.81, "highest_plasma_frequency_eV": 5.88, "resistivity_times_mean_free_path_along_best_axis_1e-16_ohm_m2": 6.59, "resistivity_times_mean_free_path_along_worst_axis_1e-16_ohm_m2": 26.0}, "ground_state": {"method": "r²SCAN", "program": "dft", "energy_above_hull_meV_per_atom": 150, "magnetic_order": "none"}, "notes_on_the_results": {"notes": ["The plasma frequency is 2.81 eV in the ab plane and 5.88 along c, with a root mean square of 4.10. On their own k-mesh, these sums have 0.71 states per eV and atom at the Fermi level.", "The resistivity times λ is 26.0 × 10⁻¹⁶ Ω m² in the ab plane and 6.59 along c, with a harmonic mean of 13.1."]}, "run_times": {"this_property": ["r²SCAN single point with band energies, 2 runs (8 atoms, 396 k-points): 16 s (bands at 56 k-points) and 21 s (bands at 140 k-points) on 4 vCPUs (AMD EPYC).", "r²SCAN single point with band energies, 3 runs (8 atoms, 396 k-points): from 15 s (bands at 312 k-points) to 17 s (bands at 320 k-points) on 16 vCPUs (AMD EPYC), summing to 48 s.", "BoltzTraP2, band interpolation and Boltzmann transport, 3 runs (8 atoms, 6 bands): from 4 s (56 irreducible k-points) to 6 s (312 irreducible k-points) on 4 vCPUs (AMD EPYC), summing to 15 s.", "Together these used 16 vCPU-minutes."]}}